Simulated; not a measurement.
{"material": "Pbca HfO₂(010) on Pmc2₁ AlGaN₂(100) [wurtzite (11-20)]", "family": "junctions of semiconductors and insulators", "design": {"substrate": "AlGaN2", "film": "HfO2 Pbca", "fit": 1}, "method": "One abrupt interface between two stoichiometric slabs in vacuum, at 0 K, with the film strained to the substrate. Indices are on the axes of each space group's standard setting. Each crystal was relaxed beforehand in r²SCAN+rVV10 in VASP. The learned potential PET-MAD ranked its faces and endings, and with D3 chose the arrangement, and but for magnetic metals and some other magnets set the film's thinning and inner displacements and each slab's far face, which DFT holds as they are. r²SCAN+rVV10 in our DFT code (PAW, 480 eV, dipole correction) relaxed up to 6 Å on each side of the interface, and the same atoms of each slab alone, for up to three pairs of endings. The values are those of the pair with the highest work of separation less the cost of its two cuts, which is the potential's less what the bare slabs gain in DFT. Band edges are those of the unstrained bulk crystals in HSE06, plus any spin–orbit shift from r²SCAN in VASP, lined up by the atoms' potentials in each slab's middle, and followed to the interface along any field there.", "check_against_measurements": {"summary": "The valence offsets were compared with published measurements on 103 pairs, whatever face was measured, and the conduction offsets on 40, many of them derived from measured gaps. They were 0.91 and 0.93 eV off (root mean square). Half of the valence offsets were within 0.38 eV, but 19 missed by over 1 eV, and the worst by 3.9 eV. Sorted afterwards, those with a face that is said to be made neutral by a partly filled plane, or with a warning of a field, did no better than predicting no change, and those with a gap of over 6 eV were about 1.2 eV off. The work and the dipole are unchecked. About a fifth of the library was added after this comparison: most of its magnets, ordered alloys and semimetals, every crystal of over 24 atoms, and those with Pr, Nd or a noble gas.", "properties": {"valence offset": {"bar": "missed, with a mean error in a change of 0.92 eV, against a bar of 0.35 and 1.76 for predicting no change", "least_change_taken_as_resolved": "0.95 eV"}, "conduction offset": {"bar": "missed, with a mean error in a change of 0.70 eV, against a bar of 0.35 and 1.42 for predicting no change", "least_change_taken_as_resolved": "0.95 eV"}}}, "warnings": ["Under this face, AlGaN₂'s ordered cell has planes with unlike shares of Ga and Al, where a random alloy's are alike. So its bare levels and the values belong to this ordering and ending, and needn't be the alloy's.", "AlGaN₂ is a small ordered cell, which stands for a crystal whose mixed atoms are usually disordered. Its gap and band edges may differ from a random one's by a few tenths of an eV.", "Nothing tests how far the two crystals would react in time, or whether this interface could be grown. Other faces, endings or oxygen contents can give very different values."], "substrate": {"formula": "AlGaN2", "space_group": "Pmc2_1", "lattice_lengths_A": [3.141, 5.435, 5.088], "face": "(100)", "cells_in_the_ending": 1, "outer_planes_before_relaxing": "Al₂N₂, Ga₂N₂ at 1.6 Å", "on_the_relaxed_bare_face": "each element's outermost atom lies at a depth of 0.0 Å for N, 0.2 Å for Al and 1.5 Å for Ga", "hse06_gap_eV": 4.39, "r2scan_rvv10_gap_without_spin_orbit_coupling_eV": 3.55, "spin_orbit_coupling_included": true, "bare_ionisation_energy_eV": 6.69, "bare_electron_affinity_eV": 2.3}, "film": {"formula": "HfO2", "space_group": "Pbca", "lattice_lengths_A": [5.037, 9.968, 5.214], "face": "(010)", "cells_in_the_ending": 1, "outer_planes_before_relaxing": "O₂, Hf₂ at 0.9 Å, O₂ at 1.8 Å, O₂ at 2.3 Å", "on_the_relaxed_bare_face": "each element's outermost atom lies at a depth of 0.0 Å for O and 1.0 Å for Hf", "note": "The lattice lengths are the unstrained crystal's, and the bare levels the strained film's.", "hse06_gap_eV": 6.01, "r2scan_rvv10_gap_without_spin_orbit_coupling_eV": 4.88, "spin_orbit_coupling_included": true, "bare_ionisation_energy_eV": 8.73, "bare_electron_affinity_eV": 2.72}, "fit": "1 cell of HfO₂(010) on 1 of AlGaN₂(100), with [100] along [001], in 27.7 Å² and 96 atoms; the film is strained by +4.2% and +1.0% in the plane and −2.3% along its normal", "values": {"valence_offset_eV": -1.3, "conduction_offset_eV": 0.32, "work_of_separation_J_per_m2": 4.65, "shortest_distance_across_A": 1.78, "interface_dipole_eV": 0.74, "alignment": "straddling (type I), with the lower conduction edge in AlGaN₂ and the higher valence edge in AlGaN₂"}, "standard_errors": {}, "definitions": {"valence_offset_eV": "The film's valence edge less the substrate's.", "conduction_offset_eV": "The film's conduction edge less the substrate's.", "work_of_separation_J_per_m2": "The energy to part the interface into two relaxed slabs, with the film still strained.", "shortest_distance_across_A": "The shortest distance between an atom of the substrate and one of the film.", "interface_dipole_eV": "How far joining raises the film's levels against the substrate's, from where a common vacuum level puts them."}, "search": ["the learned potential PET-MAD, with D3's dispersion, relaxed 32 placings of 2 pairs of endings, and has a work of separation of 4.59 J/m² for this one", "AlGaN₂ ends, before relaxing and in one cell of its face, in Al₂N₂, Ga₂N₂ at 1.6 Å", "HfO₂ ends, before relaxing and in one cell of its face, in O₂, Hf₂ at 0.9 Å, O₂ at 1.8 Å, O₂ at 2.3 Å", "AlGaN₂'s indices are on its ordered cell's axes, and its (100) is the (11-20) face of its parent wurtzite"], "other_endings": ["in the same DFT with AlGaN₂ ending in Ga₂N₂, Al₂N₂ at 1.6 Å, which ranks 0.75 J/m² behind: valence offset −1.16 eV, conduction offset +0.46 eV, dipole +0.59 eV and work of separation 3.89 J/m², with a bare ionisation energy of 6.97 eV for AlGaN₂ and O–Ga nearest across (its joined cell's furthest atom, of O, moved 0.20 Å)"], "bonding": "shortest distance across 1.78 Å (O–Al, the film's atom first); contacts within 1.17 times their covalent radii and 0.7 Å of both atoms' shortest: O–Al 7.2 per nm² at 1.78 Å, Hf–N 7.2 per nm² at 2.17 Å", "structure": {"cell_A": [[5.088, 0.0, 0.0], [0.0, 5.435, 0.0], [0.0, 0.0, 50.4]], "symbols": "Ga Ga N N Al Al N N Ga Ga N N Al Al N N Ga Ga N N Al Al N N Ga Ga N N Al Al N N Ga Ga N N Al Al N N Ga Ga N N Al Al N N O O Hf Hf O O O O Hf Hf O O O O Hf Hf O O O O Hf Hf O O O O Hf Hf O O O O Hf Hf O O O O Hf Hf O O O O Hf Hf O O", "substrate_atoms": 48, "positions_from_the_learned_potential_A": [[4.97, 4.7, 6.85], [2.42, 0.74, 6.85], [3.16, 4.48, 6.67], [0.62, 0.95, 6.67], [2.54, 3.6, 8.18], [0.0, 1.84, 8.18], [0.66, 3.59, 8.2], [3.2, 1.85, 8.2], [5.08, 4.53, 9.8], [2.54, 0.91, 9.8], [3.12, 4.48, 9.78], [0.58, 0.95, 9.78], [2.54, 3.62, 11.35], [5.09, 1.82, 11.35], [0.65, 3.58, 11.35], [3.19, 1.85, 11.35], [5.09, 4.52, 12.92], [2.54, 0.92, 12.92], [3.12, 4.49, 12.92], [0.58, 0.94, 12.92], [2.54, 3.62, 14.49], [5.09, 1.82, 14.49], [0.66, 3.58, 14.49], [3.2, 1.85, 14.49], [5.09, 4.52, 16.06], [2.54, 0.92, 16.06], [3.12, 4.49, 16.06], [0.58, 0.94, 16.06], [2.54, 3.62, 17.63], [5.09, 1.82, 17.63], [0.66, 3.58, 17.63], [3.2, 1.85, 17.63], [0.0, 4.52, 19.21], [2.55, 0.91, 19.21], [3.13, 4.5, 19.19], [0.59, 0.94, 19.19], [2.55, 3.62, 20.75], [0.01, 1.82, 20.75], [0.66, 3.58, 20.78], [3.2, 1.85, 20.78], [0.01, 4.51, 22.37], [2.56, 0.92, 22.37], [3.14, 4.51, 22.29], [0.6, 0.93, 22.29], [2.56, 3.64, 23.84], [0.02, 1.8, 23.84], [0.67, 3.56, 23.97], [3.22, 1.88, 23.97], [3.58, 2.28, 43.73], [1.03, 3.16, 43.73], [2.65, 3.69, 42.72], [0.11, 1.74, 42.72], [1.41, 0.14, 41.97], [3.95, 5.3, 41.97], [1.49, 2.7, 41.31], [4.04, 2.73, 41.31], [0.19, 4.34, 40.54], [2.74, 1.1, 40.54], [4.66, 0.67, 39.62], [2.11, 4.77, 39.62], [2.13, 2.03, 38.8], [4.68, 3.41, 38.8], [2.75, 3.86, 37.88], [0.2, 1.57, 37.88], [3.98, 0.08, 37.01], [1.43, 5.36, 37.01], [4.0, 2.64, 36.53], [1.45, 2.8, 36.53], [0.14, 4.29, 35.66], [2.68, 1.15, 35.66], [0.76, 0.68, 34.74], [3.3, 4.76, 34.74], [3.3, 2.04, 33.93], [0.75, 3.4, 33.93], [2.68, 3.86, 33.01], [0.14, 1.57, 33.01], [1.45, 0.07, 32.14], [4.0, 5.36, 32.14], [1.43, 2.64, 31.66], [3.98, 2.8, 31.66], [0.2, 4.29, 30.79], [2.75, 1.14, 30.79], [4.68, 0.68, 29.87], [2.13, 4.75, 29.87], [2.13, 2.05, 29.05], [4.68, 3.39, 29.05], [2.75, 3.86, 28.14], [0.21, 1.57, 28.14], [3.99, 0.08, 27.3], [1.45, 5.36, 27.3], [4.0, 2.62, 26.75], [1.45, 2.82, 26.75], [0.13, 4.32, 25.93], [2.67, 1.12, 25.93], [0.69, 0.76, 25.12], [3.24, 4.68, 25.12]], "relaxed_positions_A": [[4.97, 4.7, 6.85], [2.42, 0.74, 6.85], [3.16, 4.48, 6.67], [0.62, 0.95, 6.67], [2.54, 3.6, 8.18], [0.0, 1.84, 8.18], [0.66, 3.59, 8.2], [3.2, 1.85, 8.2], [5.08, 4.53, 9.8], [2.54, 0.91, 9.8], [3.12, 4.48, 9.78], [0.58, 0.95, 9.78], [2.54, 3.62, 11.35], [5.09, 1.82, 11.35], [0.65, 3.58, 11.35], [3.19, 1.85, 11.35], [5.09, 4.52, 12.92], [2.54, 0.92, 12.92], [3.12, 4.49, 12.92], [0.58, 0.94, 12.92], [2.54, 3.62, 14.49], [5.09, 1.82, 14.49], [0.66, 3.58, 14.49], [3.2, 1.85, 14.49], [5.09, 4.52, 16.06], [2.54, 0.92, 16.06], [3.12, 4.49, 16.06], [0.58, 0.94, 16.06], [2.54, 3.62, 17.63], [5.09, 1.82, 17.63], [0.66, 3.58, 17.63], [3.2, 1.85, 17.63], [0.0, 4.52, 19.21], [2.55, 0.92, 19.21], [3.13, 4.5, 19.19], [0.59, 0.94, 19.19], [2.55, 3.62, 20.75], [0.0, 1.81, 20.75], [0.66, 3.58, 20.79], [3.2, 1.85, 20.79], [0.01, 4.51, 22.38], [2.56, 0.93, 22.38], [3.14, 4.51, 22.3], [0.6, 0.93, 22.3], [2.56, 3.64, 23.85], [0.02, 1.79, 23.85], [0.67, 3.56, 23.98], [3.22, 1.88, 23.98], [3.58, 2.28, 43.72], [1.03, 3.16, 43.72], [2.66, 3.69, 42.71], [0.11, 1.75, 42.71], [1.41, 0.14, 41.96], [3.96, 5.3, 41.96], [1.5, 2.7, 41.31], [4.04, 2.73, 41.31], [0.19, 4.34, 40.53], [2.74, 1.1, 40.53], [4.66, 0.67, 39.61], [2.11, 4.77, 39.61], [2.13, 2.03, 38.79], [4.68, 3.41, 38.79], [2.75, 3.86, 37.87], [0.21, 1.57, 37.87], [3.98, 0.08, 37.01], [1.44, 5.36, 37.01], [4.0, 2.64, 36.52], [1.46, 2.8, 36.52], [0.14, 4.29, 35.65], [2.69, 1.15, 35.65], [0.76, 0.68, 34.74], [3.3, 4.76, 34.73], [3.3, 2.04, 33.92], [0.76, 3.4, 33.92], [2.69, 3.86, 33.01], [0.14, 1.57, 33.01], [1.45, 0.08, 32.14], [4.0, 5.36, 32.14], [1.44, 2.64, 31.65], [3.98, 2.8, 31.65], [0.2, 4.29, 30.79], [2.75, 1.14, 30.79], [4.69, 0.69, 29.87], [2.14, 4.75, 29.87], [2.14, 2.04, 29.05], [4.68, 3.4, 29.05], [2.75, 3.87, 28.14], [0.21, 1.57, 28.14], [3.98, 0.07, 27.31], [1.44, 5.36, 27.31], [4.0, 2.61, 26.75], [1.46, 2.82, 26.75], [0.13, 4.32, 25.93], [2.67, 1.12, 25.93], [0.69, 0.76, 25.13], [3.23, 4.67, 25.13]], "largest_force_eV_per_A": 0.056}, "run_times": ["structure search with the learned potential PET-MAD and D3 (96 atoms): 322 s on 16 vCPUs (AMD EPYC).", "r²SCAN+rVV10 potentials and edges of a bulk crystal in our DFT code, 2 runs (8 to 24 atoms): 5 to 12 s each on 16 vCPUs (AMD EPYC, Intel Xeon).", "HSE06 band edges of a bulk crystal in our DFT code (8 atoms): 7 s on 16 vCPUs (AMD EPYC).", "HSE06 band edges of a bulk crystal in our DFT code (24 atoms): 25 s on 60 vCPUs (AMD EPYC).", "r²SCAN+rVV10 relaxation of a slab in our DFT code, 5 runs (48 to 96 atoms): 34 to 261 s each on 16 vCPUs (AMD EPYC, Intel Xeon).", "r²SCAN+rVV10 single point of a slab in our DFT code, 5 runs (48 to 96 atoms): 19 to 134 s each on 16 vCPUs (AMD EPYC)."]}